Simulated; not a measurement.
{"formula": "Cm2SiBr2", "space_group": "P-3m1", "property": "magnetic ordering temperature, exchange couplings and magnons", "method": {"name": "r²SCAN linear response, with a classical Monte Carlo", "program": "The DFT code and UppASD 6.0.2", "known_error": "Our tests had too few crystals with such spins to give its error, but a weak ferromagnet's temperature can be over ten times too high."}, "notes": ["These values belong to the calculated collinear order, which may well not be the real one, and another order would have others.", "The spins are turned slightly, with all the electrons free to relax, and the energy is mapped on E = −Σ J e·e over pairs of unit vectors, so a positive J favours parallel spins.", "The response is on a k-mesh of 576 points, with 62 empty bands and a smearing of 0.1 eV.", "The Curie–Weiss temperature is much rougher than an ordering temperature, and can have the wrong sign where couplings compete.", "The remaining notes are on the crystal's structure and ground state.", "Nearly all the compounds of Cm from which the hull is built are copies of like elements' compounds, so a missing competing phase is likelier than usual.", "Without a U, r²SCAN+rVV10 can turn an insulating oxide or halide with moments into a metal."], "caution": "Some of these results are doubtful; see the notes after them.", "structure": {"cell": {"a": 4.177, "c": 9.891}, "sites": [["Cm", "2d", "1/3", "2/3", 0.1649], ["Si", "1a", 0, 0, 0], ["Br", "2d", "1/3", "2/3", 0.655]], "relaxed_in": "r²SCAN+rVV10", "starting_structure": "a guess, made by putting other elements into another crystal's structure, with its cell estimated from like compounds, by learned potentials and a fit to DFT's volumes"}, "values": {"curie_temperature_K": null}, "ground_state": {"method": "r²SCAN+rVV10", "program": "dft", "energy_above_hull_meV_per_atom": 8, "magnetic_order": "ferromagnetic", "kind_of_order_is_decided_in_this_method": false}, "notes_on_the_results": {"notes": ["Because of the f moments of Cm, none of the figures below is given as a value.", "An oxide or a halide without a gap is often a false metal, whose couplings can be far from the real crystal's.", "In this calculation it is a metal. Its spins are Cm 6.99 μB, with what they induce around them. The moment on Si (0.15 μB) counts as induced, and not as a spin. Spin–orbit coupling is left out, and the functional describes the f moments of Cm badly, so what follows may be far from the truth.", "The chief couplings in meV, each with the first atom's number of such neighbours: Cm–Cm +1.79 (3 at 4.06 Å), +0.43 (6 at 4.18 Å), −1.15 (3 at 5.82 Å), −0.01 (3 at 7.05 Å), −0.13 (6 at 7.17 Å), −0.05 (6 at 7.24 Å), +0.19 (6 at 8.35 Å).", "All of one atom's couplings add up to: Cm +4.28 meV. The model fades them out between 7 and 14 Å, and each sum is of the faded ones, though the chief couplings are given whole.", "Cooled in UppASD, the model ends in a spiral or canted state, 0.39 meV per spin below this order. That gain is 15.3% of the cooled state's energy. In that state the Cm–Cm pairs at 4.18 Å that are parallel in this order have a mean cosine of −0.25, and the Cm–Cm pairs at 5.82 Å that are parallel in this order have a mean cosine of −0.84.", "In a classical Monte Carlo (UppASD) the cooled state orders at 5.2 K, against 19 K in mean field. That state isn't the collinear order that was calculated. Couplings from small turns may not hold so far from the calculated order, so they suggest only that turning some spins would lower it. In one direction its order has next to no stiffness, since its layers or chains are hardly coupled or since couplings cancel, and a lone layer or chain of such spins never quite orders. So the Monte Carlo's figure is only an estimate: the temperature at which the order spreads across the finite sample that was simulated, or across one of its layers. Whether and where the real crystal orders would depend on its anisotropy and on quantum fluctuations, which are left out. The Curie–Weiss temperature is +17 K.", "The remaining notes are on the crystal's structure and ground state.", "The magnetic order is undecided, since the lowest states are too close to rank with confidence.", "The gap depends on the order: in r²SCAN+rVV10 and on the same k-points, another state, with opposed spins and no net moment, has a gap of 0.23 eV.", "r²SCAN+rVV10 can choose the wrong magnetic order in a metal."]}, "run_times": {"this_property": ["r²SCAN single point (5 atoms, 144 k-points, spin-polarised, light settings): 18 s on 4 vCPUs (Intel Xeon).", "r²SCAN single point with exchange couplings (5 atoms, 576 k-points, spin-polarised): 4.0 min on 16 vCPUs (Intel Xeon).", "UppASD, classical Heisenberg Monte Carlo temperature scan with the model's ground state (2 spins and 149 couplings per cell, supercells of some thousands of spins): 37 s on 16 vCPUs (AMD EPYC).", "Together these used 75 vCPU-minutes."]}}